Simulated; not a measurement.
{"series": "Interstitials diffusing along the Σ3 (111)[1-10] symmetric tilt boundary of Si (diamond)", "what_changes": "the moving element or its charge", "about": "These values are gathered from the members' own records, and the series may have further members that aren't given here. A pair of members is compared in the methods that have both. The methods disagree on it if two put it in opposite orders, each by more than any stated margin, and it's otherwise too close to tell if one is within that margin. Signs are counted likewise. A percentage is null where the mean size is within the margin. Agreement between methods doesn't show that they're right.", "quantities": [{"quantity": "migration barrier in the easiest direction, in eV", "methods_and_checks": ["r²SCAN forms and saddles in the DFT code, from a learned potential's search, with the other methods as single points on those structures, scaled to their own lattices. They're at 0 K, with one defect in a small periodic cell. Each migration barrier counts from the lowest state in its own cell, so a boundary that binds the mover can have a higher one than the crystal and still carry more. A migration barrier leaves out the cost of forming the defect. A charged cell has no correction for its images. DD-PBE0 is a dielectric-dependent hybrid, whose share of exact exchange, 0.085, is one over r²SCAN's electronic permittivity of the host. Too few measurements could be compared to pass or fail our migration barriers in semiconductors. The mean error of r²SCAN was 1.39 eV for 5 activation energies of guests in polycrystalline Si, two of them of one guest (51% of their size, with 4 of ours too low). A dopant's measured one includes the cost of forming the defect that carries it, which a migration barrier doesn't. Counted instead from the dopant on its site, as we did only afterwards, As's two values are 30 and 33% too low."], "members": [{"member": "H as an interstitial, at charge +1", "r²SCAN": 0.51, "HSE06": 0.53, "DD-PBE0": 0.49, "PBEsol": 0.34}, {"member": "H as an interstitial, at charge 0", "note": "For H as an interstitial, at the boundary: in r²SCAN, HSE06, DD-PBE0 and PBEsol, its lowest form has a filled level above the crystal's conduction edge, so the defect's own charge there may not be the cell's. For H as an interstitial, at the boundary: in DD-PBE0, the program doubts its electronic state at its lowest form. For H as an interstitial, at the boundary: in r²SCAN, HSE06, DD-PBE0 and PBEsol, its highest point along [1-10] has a filled level above the crystal's conduction edge, so the defect's own charge there may not be the cell's.", "r²SCAN": 0.31, "HSE06": 0.31, "DD-PBE0": 0.27, "PBEsol": 0.19}, {"member": "B as an interstitial, or on a site beside an interstitial Si atom, at charge +1", "note": "For B as an interstitial, or on a site beside an interstitial Si atom, at the boundary: in DD-PBE0, the program doubts its electronic state at its highest point along [1-10]. For B as an interstitial, or on a site beside an interstitial Si atom, at the boundary: the final single point at its highest point along [1-10] is magnetic, which lowers it by 0.07 eV in r²SCAN, and it wasn't relaxed in that state.", "r²SCAN": 0.78, "HSE06": 1.04, "DD-PBE0": 1.0, "PBEsol": 1.04}, {"member": "B as an interstitial, or on a site beside an interstitial Si atom, at charge 0", "note": "For B as an interstitial, or on a site beside an interstitial Si atom, at the boundary: in r²SCAN, HSE06, DD-PBE0 and PBEsol, its lowest form has a filled level above the crystal's conduction edge, so the defect's own charge there may not be the cell's. For B as an interstitial, or on a site beside an interstitial Si atom, at the boundary: in DD-PBE0, the program doubts its electronic state at its lowest form.", "r²SCAN": 0.48, "HSE06": 0.59, "DD-PBE0": 0.64, "PBEsol": 0.94}, {"member": "C as an interstitial, or on a site beside an interstitial Si atom, at charge 0", "r²SCAN": 0.71, "HSE06": 0.78, "DD-PBE0": 0.67, "PBEsol": 0.51}, {"member": "N as an interstitial, or on a site beside an interstitial Si atom, at charge 0", "r²SCAN": 0.7, "HSE06": 0.79, "DD-PBE0": 0.68, "PBEsol": 0.65}, {"member": "O as an interstitial, at charge 0", "r²SCAN": 2.41, "HSE06": 2.58, "DD-PBE0": 2.34, "PBEsol": 1.92}, {"member": "F as an interstitial, at charge 0", "note": "For F as an interstitial, at the boundary: in r²SCAN, HSE06, DD-PBE0 and PBEsol, its lowest form has an electron or hole that is spread over the host, so the defect's own charge there isn't the cell's, and its energy depends on the cell's size. For F as an interstitial, at the boundary: in DD-PBE0, the program doubts its electronic state at its lowest form.", "r²SCAN": 0.63, "HSE06": 0.48, "DD-PBE0": 0.6, "PBEsol": 0.77}, {"member": "Al as an interstitial, or on a site beside an interstitial Si atom, at charge +1", "r²SCAN": 1.59, "HSE06": 1.7, "DD-PBE0": 1.59, "PBEsol": 1.41}, {"member": "Cl as an interstitial, at charge 0", "note": "For Cl as an interstitial, at the boundary: in r²SCAN and PBEsol, its lowest form has a filled level above the crystal's conduction edge, so the defect's own charge there may not be the cell's. For Cl as an interstitial, at the boundary: in DD-PBE0, the program doubts its electronic state at its lowest form.", "r²SCAN": 0.77, "HSE06": 0.64, "DD-PBE0": 0.62, "PBEsol": 0.63}, {"member": "Fe as an interstitial, at charge +1", "r²SCAN": 0.65, "HSE06": 0.62, "DD-PBE0": 0.63, "PBEsol": 0.83}, {"member": "Ni as an interstitial, at charge 0", "r²SCAN": 0.46, "HSE06": 0.4, "DD-PBE0": 0.4, "PBEsol": 0.42}, {"member": "Cu as an interstitial, at charge +1", "r²SCAN": 0.07, "HSE06": 0.14, "DD-PBE0": 0.11, "PBEsol": 0.12}, {"member": "Ga as an interstitial, or on a site beside an interstitial Si atom, at charge +1", "r²SCAN": 1.69, "HSE06": 1.87, "DD-PBE0": 1.71, "PBEsol": 1.5}, {"member": "As as an interstitial, or on a site beside an interstitial Si atom, at charge 0", "note": "For As as an interstitial, or on a site beside an interstitial Si atom, at the boundary: in r²SCAN, HSE06, DD-PBE0 and PBEsol, its highest point along [1-10] has a filled level above the crystal's conduction edge, so the defect's own charge there may not be the cell's. For As as an interstitial, or on a site beside an interstitial Si atom, at the boundary: in DD-PBE0, the program doubts its electronic state at its highest point along [1-10].", "r²SCAN": 0.83, "HSE06": 1.07, "DD-PBE0": 0.89, "PBEsol": 0.6}], "agreement": {"margin": 0.05, "all methods": {"on_each_member's_sign": {"agree": 15, "disagree": 0}, "on_each_pair's_order": {"agree": 79, "disagree": 17, "too_close_to_tell": 9}}, "HSE06 against r²SCAN": {"on_each_member's_sign": {"agree": 15, "disagree": 0}, "on_each_pair's_order": {"agree": 90, "disagree": 3, "too_close_to_tell": 12}, "mean_difference": 0.0633, "mean_absolute_difference_as_percent_of_the_mean_size": 13.4, "mean_absolute_difference_in_changes_between_members_as_percent_of_their_mean_size": 23.2}, "DD-PBE0 against r²SCAN": {"on_each_member's_sign": {"agree": 15, "disagree": 0}, "on_each_pair's_order": {"agree": 87, "disagree": 1, "too_close_to_tell": 17}, "mean_difference": 0.00333, "mean_absolute_difference_as_percent_of_the_mean_size": 7.5, "mean_absolute_difference_in_changes_between_members_as_percent_of_their_mean_size": 15.6}, "PBEsol against r²SCAN": {"on_each_member's_sign": {"agree": 15, "disagree": 0}, "on_each_pair's_order": {"agree": 81, "disagree": 13, "too_close_to_tell": 11}, "mean_difference": -0.048, "mean_absolute_difference_as_percent_of_the_mean_size": 23.0, "mean_absolute_difference_in_changes_between_members_as_percent_of_their_mean_size": 42.1}}}, {"quantity": "migration barrier in the easiest direction less the perfect crystal's, in eV", "methods_and_checks": ["r²SCAN forms and saddles in the DFT code, from a learned potential's search, with the other methods as single points on those structures, scaled to their own lattices. They're at 0 K, with one defect in a small periodic cell. Each migration barrier counts from the lowest state in its own cell, so a boundary that binds the mover can have a higher one than the crystal and still carry more. A migration barrier leaves out the cost of forming the defect. A charged cell has no correction for its images. DD-PBE0 is a dielectric-dependent hybrid, whose share of exact exchange, 0.085, is one over r²SCAN's electronic permittivity of the host. Too few measurements could be compared to pass or fail our migration barriers in semiconductors. The mean error of r²SCAN was 1.39 eV for 5 activation energies of guests in polycrystalline Si, two of them of one guest (51% of their size, with 4 of ours too low). A dopant's measured one includes the cost of forming the defect that carries it, which a migration barrier doesn't. Counted instead from the dopant on its site, as we did only afterwards, As's two values are 30 and 33% too low."], "members": [{"member": "H as an interstitial, at charge +1", "r²SCAN": 0.03, "HSE06": 0.03, "DD-PBE0": 0.03, "PBEsol": 0.03}, {"member": "H as an interstitial, at charge 0", "note": "For H as an interstitial, at the boundary: in r²SCAN, HSE06, DD-PBE0 and PBEsol, its lowest form has a filled level above the crystal's conduction edge, so the defect's own charge there may not be the cell's. For H as an interstitial, at the boundary: in DD-PBE0, the program doubts its electronic state at its lowest form. For H as an interstitial, at the boundary: in r²SCAN, HSE06, DD-PBE0 and PBEsol, its highest point along [1-10] has a filled level above the crystal's conduction edge, so the defect's own charge there may not be the cell's. For H as an interstitial, in the perfect crystal: in PBEsol, its lowest form has a filled level above the crystal's conduction edge, so the defect's own charge there may not be the cell's. For H as an interstitial, in the perfect crystal: in r²SCAN and PBEsol, its highest point in any direction has a filled level above the crystal's conduction edge, so the defect's own charge there may not be the cell's.", "r²SCAN": -0.08, "HSE06": -0.09, "DD-PBE0": -0.11, "PBEsol": -0.04}, {"member": "B as an interstitial, or on a site beside an interstitial Si atom, at charge +1", "note": "For B as an interstitial, or on a site beside an interstitial Si atom, at the boundary: in DD-PBE0, the program doubts its electronic state at its highest point along [1-10]. For B as an interstitial, or on a site beside an interstitial Si atom, at the boundary: the final single point at its highest point along [1-10] is magnetic, which lowers it by 0.07 eV in r²SCAN, and it wasn't relaxed in that state.", "r²SCAN": 0.04, "HSE06": 0.28, "DD-PBE0": 0.18, "PBEsol": -0.09}, {"member": "B as an interstitial, or on a site beside an interstitial Si atom, at charge 0", "note": "For B as an interstitial, or on a site beside an interstitial Si atom, at the boundary: in r²SCAN, HSE06, DD-PBE0 and PBEsol, its lowest form has a filled level above the crystal's conduction edge, so the defect's own charge there may not be the cell's. For B as an interstitial, or on a site beside an interstitial Si atom, at the boundary: in DD-PBE0, the program doubts its electronic state at its lowest form. For B as an interstitial, or on a site beside an interstitial Si atom, in the perfect crystal: in r²SCAN, HSE06, DD-PBE0 and PBEsol, its lowest form has a filled level above the crystal's conduction edge, so the defect's own charge there may not be the cell's. For B as an interstitial, or on a site beside an interstitial Si atom, in the perfect crystal: in DD-PBE0, the program doubts its electronic state at its lowest form.", "r²SCAN": 0.21, "HSE06": 0.28, "DD-PBE0": 0.25, "PBEsol": 0.22}, {"member": "C as an interstitial, or on a site beside an interstitial Si atom, at charge 0", "r²SCAN": 0.06, "HSE06": 0.05, "DD-PBE0": 0.05, "PBEsol": 0.06}, {"member": "N as an interstitial, or on a site beside an interstitial Si atom, at charge 0", "r²SCAN": 0.15, "HSE06": 0.15, "DD-PBE0": 0.13, "PBEsol": 0.05}, {"member": "F as an interstitial, at charge 0", "note": "For F as an interstitial, at the boundary: in r²SCAN, HSE06, DD-PBE0 and PBEsol, its lowest form has an electron or hole that is spread over the host, so the defect's own charge there isn't the cell's, and its energy depends on the cell's size. For F as an interstitial, at the boundary: in DD-PBE0, the program doubts its electronic state at its lowest form. For F as an interstitial, in the perfect crystal: in r²SCAN, HSE06, DD-PBE0 and PBEsol, its lowest form has a filled level above the crystal's conduction edge, so the defect's own charge there may not be the cell's. For F as an interstitial, in the perfect crystal: in DD-PBE0, the program doubts its electronic state at its lowest form.", "r²SCAN": -0.14, "HSE06": -0.3, "DD-PBE0": -0.12, "PBEsol": -0.03}, {"member": "Al as an interstitial, or on a site beside an interstitial Si atom, at charge +1", "note": "For Al as an interstitial, or on a site beside an interstitial Si atom, in the perfect crystal: the final single point at its highest point in any direction is magnetic, which lowers it by 0.11 eV in r²SCAN, and it wasn't relaxed in that state.", "r²SCAN": 0.38, "HSE06": 0.49, "DD-PBE0": 0.38, "PBEsol": 0.24}, {"member": "Cl as an interstitial, at charge 0", "note": "For Cl as an interstitial, at the boundary: in r²SCAN and PBEsol, its lowest form has a filled level above the crystal's conduction edge, so the defect's own charge there may not be the cell's. For Cl as an interstitial, at the boundary: in DD-PBE0, the program doubts its electronic state at its lowest form. For Cl as an interstitial, in the perfect crystal: in r²SCAN, HSE06, DD-PBE0 and PBEsol, its lowest form has a filled level above the crystal's conduction edge, so the defect's own charge there may not be the cell's. For Cl as an interstitial, in the perfect crystal: in DD-PBE0, the program doubts its electronic state at its lowest form.", "r²SCAN": -0.84, "HSE06": -0.98, "DD-PBE0": -0.89, "PBEsol": -0.87}, {"member": "Fe as an interstitial, at charge +1", "r²SCAN": 0.04, "HSE06": -0.02, "DD-PBE0": 0.02, "PBEsol": 0.16}, {"member": "Ni as an interstitial, at charge 0", "r²SCAN": 0.34, "HSE06": 0.27, "DD-PBE0": 0.3, "PBEsol": 0.37}, {"member": "Cu as an interstitial, at charge +1", "r²SCAN": 0.0, "HSE06": -0.01, "DD-PBE0": -0.01, "PBEsol": -0.01}, {"member": "Ga as an interstitial, or on a site beside an interstitial Si atom, at charge +1", "r²SCAN": 0.37, "HSE06": 0.5, "DD-PBE0": 0.41, "PBEsol": 0.24}, {"member": "As as an interstitial, or on a site beside an interstitial Si atom, at charge 0", "note": "For As as an interstitial, or on a site beside an interstitial Si atom, at the boundary: in r²SCAN, HSE06, DD-PBE0 and PBEsol, its highest point along [1-10] has a filled level above the crystal's conduction edge, so the defect's own charge there may not be the cell's. For As as an interstitial, or on a site beside an interstitial Si atom, at the boundary: in DD-PBE0, the program doubts its electronic state at its highest point along [1-10].", "r²SCAN": 0.67, "HSE06": 0.89, "DD-PBE0": 0.68, "PBEsol": 0.36}], "agreement": {"margin": 0.05, "all methods": {"on_each_member's_sign": {"agree": 6, "disagree": 1, "too_close_to_tell": 7}, "on_each_pair's_order": {"agree": 64, "disagree": 10, "too_close_to_tell": 17}}, "HSE06 against r²SCAN": {"on_each_member's_sign": {"agree": 9, "disagree": 0, "too_close_to_tell": 5}, "on_each_pair's_order": {"agree": 75, "disagree": 1, "too_close_to_tell": 15}, "mean_difference": 0.0221, "mean_absolute_difference_as_percent_of_the_mean_size": 36.7, "mean_absolute_difference_in_changes_between_members_as_percent_of_their_mean_size": 38.1}, "DD-PBE0 against r²SCAN": {"on_each_member's_sign": {"agree": 9, "disagree": 0, "too_close_to_tell": 5}, "on_each_pair's_order": {"agree": 76, "disagree": 0, "too_close_to_tell": 15}, "mean_difference": 0.005, "mean_absolute_difference_as_percent_of_the_mean_size": 12.8, "mean_absolute_difference_in_changes_between_members_as_percent_of_their_mean_size": 13.5}, "PBEsol against r²SCAN": {"on_each_member's_sign": {"agree": 7, "disagree": 0, "too_close_to_tell": 7}, "on_each_pair's_order": {"agree": 68, "disagree": 2, "too_close_to_tell": 21}, "mean_difference": -0.0386, "mean_absolute_difference_as_percent_of_the_mean_size": 34.6, "mean_absolute_difference_in_changes_between_members_as_percent_of_their_mean_size": 35.2}}}, {"quantity": "segregation energy of the lowest state, in eV (negative where it's bound)", "methods_and_checks": ["r²SCAN forms and saddles in the DFT code, from a learned potential's search, with the other methods as single points on those structures, scaled to their own lattices. They're at 0 K, with one defect in a small periodic cell. Each migration barrier counts from the lowest state in its own cell, so a boundary that binds the mover can have a higher one than the crystal and still carry more. A migration barrier leaves out the cost of forming the defect. A charged cell has no correction for its images. DD-PBE0 is a dielectric-dependent hybrid, whose share of exact exchange, 0.085, is one over r²SCAN's electronic permittivity of the host. Too few measurements could be compared to pass or fail our migration barriers in semiconductors. The mean error of r²SCAN was 1.39 eV for 5 activation energies of guests in polycrystalline Si, two of them of one guest (51% of their size, with 4 of ours too low). A dopant's measured one includes the cost of forming the defect that carries it, which a migration barrier doesn't. Counted instead from the dopant on its site, as we did only afterwards, As's two values are 30 and 33% too low."], "members": [{"member": "H as an interstitial, at charge 0", "note": "For H as an interstitial, at the boundary: in r²SCAN, HSE06, DD-PBE0 and PBEsol, its lowest form has a filled level above the crystal's conduction edge, so the defect's own charge there may not be the cell's. For H as an interstitial, at the boundary: in DD-PBE0, the program doubts its electronic state at its lowest form. For H as an interstitial, at the boundary: in r²SCAN, HSE06, DD-PBE0 and PBEsol, its highest point along [1-10] has a filled level above the crystal's conduction edge, so the defect's own charge there may not be the cell's. For H as an interstitial, in the perfect crystal: in PBEsol, its lowest form has a filled level above the crystal's conduction edge, so the defect's own charge there may not be the cell's. For H as an interstitial, in the perfect crystal: in r²SCAN and PBEsol, its highest point in any direction has a filled level above the crystal's conduction edge, so the defect's own charge there may not be the cell's.", "r²SCAN": -0.04, "HSE06": -0.02, "DD-PBE0": -0.01, "PBEsol": -0.05}, {"member": "B as an interstitial, or on a site beside an interstitial Si atom, at charge 0", "note": "For B as an interstitial, or on a site beside an interstitial Si atom, at the boundary: in r²SCAN, HSE06, DD-PBE0 and PBEsol, its lowest form has a filled level above the crystal's conduction edge, so the defect's own charge there may not be the cell's. For B as an interstitial, or on a site beside an interstitial Si atom, at the boundary: in DD-PBE0, the program doubts its electronic state at its lowest form. For B as an interstitial, or on a site beside an interstitial Si atom, in the perfect crystal: in r²SCAN, HSE06, DD-PBE0 and PBEsol, its lowest form has a filled level above the crystal's conduction edge, so the defect's own charge there may not be the cell's. For B as an interstitial, or on a site beside an interstitial Si atom, in the perfect crystal: in DD-PBE0, the program doubts its electronic state at its lowest form.", "r²SCAN": -0.25, "HSE06": -0.33, "DD-PBE0": -0.29, "PBEsol": -0.24}, {"member": "C as an interstitial, or on a site beside an interstitial Si atom, at charge 0", "r²SCAN": -0.03, "HSE06": -0.03, "DD-PBE0": -0.04, "PBEsol": -0.02}, {"member": "N as an interstitial, or on a site beside an interstitial Si atom, at charge 0", "r²SCAN": -0.05, "HSE06": -0.07, "DD-PBE0": -0.05, "PBEsol": -0.03}, {"member": "O as an interstitial, at charge 0", "r²SCAN": -0.02, "HSE06": -0.02, "DD-PBE0": -0.02, "PBEsol": 0.01}, {"member": "F as an interstitial, at charge 0", "note": "For F as an interstitial, at the boundary: in r²SCAN, HSE06, DD-PBE0 and PBEsol, its lowest form has an electron or hole that is spread over the host, so the defect's own charge there isn't the cell's, and its energy depends on the cell's size. For F as an interstitial, at the boundary: in DD-PBE0, the program doubts its electronic state at its lowest form. For F as an interstitial, in the perfect crystal: in r²SCAN, HSE06, DD-PBE0 and PBEsol, its lowest form has a filled level above the crystal's conduction edge, so the defect's own charge there may not be the cell's. For F as an interstitial, in the perfect crystal: in DD-PBE0, the program doubts its electronic state at its lowest form.", "r²SCAN": -0.27, "HSE06": -0.1, "DD-PBE0": -0.26, "PBEsol": -0.34}, {"member": "Cl as an interstitial, at charge 0", "note": "For Cl as an interstitial, at the boundary: in r²SCAN and PBEsol, its lowest form has a filled level above the crystal's conduction edge, so the defect's own charge there may not be the cell's. For Cl as an interstitial, at the boundary: in DD-PBE0, the program doubts its electronic state at its lowest form. For Cl as an interstitial, in the perfect crystal: in r²SCAN, HSE06, DD-PBE0 and PBEsol, its lowest form has a filled level above the crystal's conduction edge, so the defect's own charge there may not be the cell's. For Cl as an interstitial, in the perfect crystal: in DD-PBE0, the program doubts its electronic state at its lowest form.", "r²SCAN": -0.13, "HSE06": -0.15, "DD-PBE0": -0.14, "PBEsol": -0.08}, {"member": "Ni as an interstitial, at charge 0", "r²SCAN": -0.34, "HSE06": -0.27, "DD-PBE0": -0.3, "PBEsol": -0.38}, {"member": "As as an interstitial, or on a site beside an interstitial Si atom, at charge 0", "note": "For As as an interstitial, or on a site beside an interstitial Si atom, at the boundary: in r²SCAN, HSE06, DD-PBE0 and PBEsol, its highest point along [1-10] has a filled level above the crystal's conduction edge, so the defect's own charge there may not be the cell's. For As as an interstitial, or on a site beside an interstitial Si atom, at the boundary: in DD-PBE0, the program doubts its electronic state at its highest point along [1-10].", "r²SCAN": -0.29, "HSE06": -0.32, "DD-PBE0": -0.28, "PBEsol": -0.22}], "agreement": {"margin": 0.05, "all methods": {"on_each_member's_sign": {"agree": 5, "disagree": 0, "too_close_to_tell": 4}, "on_each_pair's_order": {"agree": 20, "disagree": 3, "too_close_to_tell": 13}}, "HSE06 against r²SCAN": {"on_each_member's_sign": {"agree": 5, "disagree": 0, "too_close_to_tell": 4}, "on_each_pair's_order": {"agree": 23, "disagree": 1, "too_close_to_tell": 12}, "mean_difference": 0.0122, "mean_absolute_difference_as_percent_of_the_mean_size": 28.9, "mean_absolute_difference_in_changes_between_members_as_percent_of_their_mean_size": 51.5}, "DD-PBE0 against r²SCAN": {"on_each_member's_sign": {"agree": 5, "disagree": 0, "too_close_to_tell": 4}, "on_each_pair's_order": {"agree": 24, "disagree": 0, "too_close_to_tell": 12}, "mean_difference": 0.00333, "mean_absolute_difference_as_percent_of_the_mean_size": 10.6, "mean_absolute_difference_in_changes_between_members_as_percent_of_their_mean_size": 18.0}, "PBEsol against r²SCAN": {"on_each_member's_sign": {"agree": 5, "disagree": 0, "too_close_to_tell": 4}, "on_each_pair's_order": {"agree": 23, "disagree": 0, "too_close_to_tell": 13}, "mean_difference": 0.00778, "mean_absolute_difference_as_percent_of_the_mean_size": 21.8, "mean_absolute_difference_in_changes_between_members_as_percent_of_their_mean_size": 33.8}}}, {"quantity": "activation energy of that mover's dilute flux in the easiest direction less the perfect crystal's, in eV (with the segregation energy counted)", "methods_and_checks": ["r²SCAN forms and saddles in the DFT code, from a learned potential's search, with the other methods as single points on those structures, scaled to their own lattices. They're at 0 K, with one defect in a small periodic cell. Each migration barrier counts from the lowest state in its own cell, so a boundary that binds the mover can have a higher one than the crystal and still carry more. A migration barrier leaves out the cost of forming the defect. A charged cell has no correction for its images. DD-PBE0 is a dielectric-dependent hybrid, whose share of exact exchange, 0.085, is one over r²SCAN's electronic permittivity of the host. Too few measurements could be compared to pass or fail our migration barriers in semiconductors. The mean error of r²SCAN was 1.39 eV for 5 activation energies of guests in polycrystalline Si, two of them of one guest (51% of their size, with 4 of ours too low). A dopant's measured one includes the cost of forming the defect that carries it, which a migration barrier doesn't. Counted instead from the dopant on its site, as we did only afterwards, As's two values are 30 and 33% too low."], "members": [{"member": "H as an interstitial, at charge 0", "note": "For H as an interstitial, at the boundary: in r²SCAN, HSE06, DD-PBE0 and PBEsol, its lowest form has a filled level above the crystal's conduction edge, so the defect's own charge there may not be the cell's. For H as an interstitial, at the boundary: in DD-PBE0, the program doubts its electronic state at its lowest form. For H as an interstitial, at the boundary: in r²SCAN, HSE06, DD-PBE0 and PBEsol, its highest point along [1-10] has a filled level above the crystal's conduction edge, so the defect's own charge there may not be the cell's. For H as an interstitial, in the perfect crystal: in PBEsol, its lowest form has a filled level above the crystal's conduction edge, so the defect's own charge there may not be the cell's. For H as an interstitial, in the perfect crystal: in r²SCAN and PBEsol, its highest point in any direction has a filled level above the crystal's conduction edge, so the defect's own charge there may not be the cell's.", "r²SCAN": -0.12, "HSE06": -0.11, "DD-PBE0": -0.12, "PBEsol": -0.09}, {"member": "B as an interstitial, or on a site beside an interstitial Si atom, at charge 0", "note": "For B as an interstitial, or on a site beside an interstitial Si atom, at the boundary: in r²SCAN, HSE06, DD-PBE0 and PBEsol, its lowest form has a filled level above the crystal's conduction edge, so the defect's own charge there may not be the cell's. For B as an interstitial, or on a site beside an interstitial Si atom, at the boundary: in DD-PBE0, the program doubts its electronic state at its lowest form. For B as an interstitial, or on a site beside an interstitial Si atom, in the perfect crystal: in r²SCAN, HSE06, DD-PBE0 and PBEsol, its lowest form has a filled level above the crystal's conduction edge, so the defect's own charge there may not be the cell's. For B as an interstitial, or on a site beside an interstitial Si atom, in the perfect crystal: in DD-PBE0, the program doubts its electronic state at its lowest form.", "r²SCAN": -0.05, "HSE06": -0.05, "DD-PBE0": -0.04, "PBEsol": -0.02}, {"member": "C as an interstitial, or on a site beside an interstitial Si atom, at charge 0", "r²SCAN": 0.02, "HSE06": 0.02, "DD-PBE0": 0.02, "PBEsol": 0.04}, {"member": "N as an interstitial, or on a site beside an interstitial Si atom, at charge 0", "r²SCAN": 0.09, "HSE06": 0.08, "DD-PBE0": 0.08, "PBEsol": 0.03}, {"member": "F as an interstitial, at charge 0", "note": "For F as an interstitial, at the boundary: in r²SCAN, HSE06, DD-PBE0 and PBEsol, its lowest form has an electron or hole that is spread over the host, so the defect's own charge there isn't the cell's, and its energy depends on the cell's size. For F as an interstitial, at the boundary: in DD-PBE0, the program doubts its electronic state at its lowest form. For F as an interstitial, in the perfect crystal: in r²SCAN, HSE06, DD-PBE0 and PBEsol, its lowest form has a filled level above the crystal's conduction edge, so the defect's own charge there may not be the cell's. For F as an interstitial, in the perfect crystal: in DD-PBE0, the program doubts its electronic state at its lowest form.", "r²SCAN": -0.41, "HSE06": -0.4, "DD-PBE0": -0.38, "PBEsol": -0.38}, {"member": "Cl as an interstitial, at charge 0", "note": "For Cl as an interstitial, at the boundary: in r²SCAN and PBEsol, its lowest form has a filled level above the crystal's conduction edge, so the defect's own charge there may not be the cell's. For Cl as an interstitial, at the boundary: in DD-PBE0, the program doubts its electronic state at its lowest form. For Cl as an interstitial, in the perfect crystal: in r²SCAN, HSE06, DD-PBE0 and PBEsol, its lowest form has a filled level above the crystal's conduction edge, so the defect's own charge there may not be the cell's. For Cl as an interstitial, in the perfect crystal: in DD-PBE0, the program doubts its electronic state at its lowest form.", "r²SCAN": -0.97, "HSE06": -1.12, "DD-PBE0": -1.03, "PBEsol": -0.95}, {"member": "Ni as an interstitial, at charge 0", "r²SCAN": -0.01, "HSE06": -0.01, "DD-PBE0": -0.01, "PBEsol": -0.01}, {"member": "As as an interstitial, or on a site beside an interstitial Si atom, at charge 0", "note": "For As as an interstitial, or on a site beside an interstitial Si atom, at the boundary: in r²SCAN, HSE06, DD-PBE0 and PBEsol, its highest point along [1-10] has a filled level above the crystal's conduction edge, so the defect's own charge there may not be the cell's. For As as an interstitial, or on a site beside an interstitial Si atom, at the boundary: in DD-PBE0, the program doubts its electronic state at its highest point along [1-10].", "r²SCAN": 0.38, "HSE06": 0.57, "DD-PBE0": 0.4, "PBEsol": 0.14}], "agreement": {"margin": 0.05, "all methods": {"on_each_member's_sign": {"agree": 4, "disagree": 0, "too_close_to_tell": 4}, "on_each_pair's_order": {"agree": 23, "disagree": 0, "too_close_to_tell": 5}}, "HSE06 against r²SCAN": {"on_each_member's_sign": {"agree": 5, "disagree": 0, "too_close_to_tell": 3}, "on_each_pair's_order": {"agree": 26, "disagree": 0, "too_close_to_tell": 2}, "mean_difference": 0.00625, "mean_absolute_difference_as_percent_of_the_mean_size": 18.0, "mean_absolute_difference_in_changes_between_members_as_percent_of_their_mean_size": 20.2}, "DD-PBE0 against r²SCAN": {"on_each_member's_sign": {"agree": 5, "disagree": 0, "too_close_to_tell": 3}, "on_each_pair's_order": {"agree": 26, "disagree": 0, "too_close_to_tell": 2}, "mean_difference": -0.00125, "mean_absolute_difference_as_percent_of_the_mean_size": 6.3, "mean_absolute_difference_in_changes_between_members_as_percent_of_their_mean_size": 6.5}, "PBEsol against r²SCAN": {"on_each_member's_sign": {"agree": 4, "disagree": 0, "too_close_to_tell": 4}, "on_each_pair's_order": {"agree": 23, "disagree": 0, "too_close_to_tell": 5}, "mean_difference": -0.0212, "mean_absolute_difference_as_percent_of_the_mean_size": 21.0, "mean_absolute_difference_in_changes_between_members_as_percent_of_their_mean_size": 19.6}}}]}